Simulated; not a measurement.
{"formula": "CaPd4Si12", "space_group": "Im-3", "property": "plasma frequency and Fermi velocity", "method": {"name": "r²SCAN", "program": "The DFT code and BoltzTraP2 26.3.1", "known_error": "In our tests on 28 metals, its plasma frequencies missed the measured ones by 13% in the median and were mostly too high, most of all in the magnets Fe and FeSn, at 1.7 and 2.6 times the measured."}, "notes": ["BoltzTraP2 interpolated the bands from 273 irreducible k-points. The sums over the Fermi surface are at 300 K, without spin–orbit coupling. The plasma frequency is Drude's, unscreened. All electrons are taken to have one mean free path λ, which isn't calculated. Correlations that make electrons heavier are left out."], "values": {"plasma_frequency_eV": 3.85, "rms_fermi_velocity_1e5_m_per_s": 4.55, "resistivity_times_mean_free_path_1e-16_ohm_m2": 16.1}, "structure": {"cell": {"a": 8.361}, "sites": [["Ca", "2a", 0, 0, 0], ["Pd", "8c", 0.25, 0.25, 0.25], ["Si", "24g", 0, 0.1481, 0.3581]], "relaxed_in": "r²SCAN", "starting_structure": "a guess, made by putting other elements into a known structure and scaling its cell"}, "ground_state": {"method": "r²SCAN", "program": "dft", "energy_above_hull_meV_per_atom": 220, "magnetic_order": "none"}, "notes_on_the_results": {"notes": ["On their own k-mesh, these sums have 0.47 states per eV and atom at the Fermi level."]}, "run_times": {"this_property": ["r²SCAN single point with band energies, 7 runs (17 atoms, 6×6×6 k-mesh): from 7 s (bands at 23 k-points) to 25 s (bands at 320 k-points) on 16 vCPUs (AMD EPYC), summing to 1.7 min.", "BoltzTraP2, band interpolation and Boltzmann transport, 4 runs (17 atoms, 6 bands): from 3 s (23 irreducible k-points) to 5 s (119 irreducible k-points) on 4 vCPUs (AMD EPYC), summing to 16 s.", "Together these used 28 vCPU-minutes."]}}